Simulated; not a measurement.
{"material": "I4/mcm W₅Si₃(101) on Pbcn BiVO₄(010)", "family": "metals on semiconductors and insulators", "design": {"substrate": "BiVO4 Pbcn", "film": "W5Si3", "fit": 1}, "method": "One abrupt interface between two stoichiometric slabs in vacuum, at 0 K, with the film strained to the substrate. Indices are on the axes of each space group's standard setting. Each crystal was relaxed beforehand in r²SCAN+rVV10 in VASP. The learned potential PET-MAD ranked its faces and endings, and with D3 chose the arrangement, and but for magnetic metals and some other magnets set the film's thinning and inner displacements and each slab's far face, which DFT holds as they are. r²SCAN+rVV10 in our DFT code (PAW, 480 eV, dipole correction) relaxed up to 6 Å on each side of the interface, and the same atoms of each slab alone, for up to three pairs of endings. The values are those of the pair with the highest work of separation less the cost of its two cuts, which is the potential's less what the bare slabs gain in DFT. Band edges are those of the unstrained bulk crystals in HSE06, plus any spin–orbit shift, lined up by the atoms' potentials in each slab's middle, and followed to the interface along any field there. The spin–orbit shifts of BiVO₄ are HSE06's own, on that build. They're how far the whole zone's edges move, against the mean potential, when the coupling is turned on.", "check_against_measurements": {"summary": "The barriers were compared with published measurements on 249 pairs, whatever face was measured and with a pair's two barriers related by its measured gap, and were 0.45 eV off for electrons and 0.53 for holes (root mean square), with the largest misses on wide gaps. Their differences between two substrates under one metal beat predicting none, though for electrons only narrowly without the gaps of over 5 eV, but those between two metals on one substrate didn't: they were 0.44 eV off against 0.38, though 70% of those measured at 0.2 eV or more had the right sign. The works were compared with those of 62 pairs, mostly from liquid drops on ceramics or glass and then raised by 28% (the median by which the solid metals' calculated surface energies exceed their liquids' measured surface tensions), and were 0.76 J/m² too high on average, most of all on nitrides, SiC and diamond, and their differences were worse than predicting none (1.04 against 0.54 J/m²). The dipole is unchecked. Where two metals' barriers were calculated to differ by 0.65 eV or more, the measured difference was typically a third of that, so a ranking of metals is the calculation's, and may not hold in real contacts. The 25 electron barriers that were calculated at 0.6 eV or less, with 1.5 eV or more for holes, were 0.5 eV too low on average. About a fifth of the library was added after this comparison: most of its magnets, ordered alloys and semimetals, every crystal of over 24 atoms, and those with Pr, Nd or a noble gas. Eleven electron barriers with those metals, seven of them Cr's, were then 0.77 eV off, or 0.43 without Cr on BN, which was 2.2 eV too low. Three more were stopped unfinished.", "properties": {"electron barrier": {"bar": "missed, with an error in a change of substrate of 0.63 eV, against a bar of 0.40 and 1.31 for predicting no change", "least_change_taken_as_resolved": "0.65 eV"}, "hole barrier": {"bar": "missed, with an error in a change of substrate of 0.80 eV, against a bar of 0.40 and 1.71 for predicting no change", "least_change_taken_as_resolved": "0.8 eV"}}, "failed": {"a barrier's change between two metals on one substrate": "an error of 0.44 eV, against a bar of 0.40 and 0.38 for predicting no change", "work of separation": "an error in a change of 1.04 J/m², against a bar of 0.45 and 0.54 for predicting no change"}}, "known_limit": "Against measurements of liquid metals on crystals with a gap, this method's works of separation did worse than predicting no change. They are those of ideal, clean faces, and can be many times the measured ones, above all on diamond, SiC and nitrides.", "warnings": ["Nothing tests how far the two crystals would react in time, or whether this interface could be grown. Other faces, endings or oxygen contents can give very different values."], "caution": "Some of these results are doubtful; see the notes after them.", "substrate": {"formula": "BiVO4", "space_group": "Pbcn", "lattice_lengths_A": [5.014, 11.925, 5.257], "face": "(010)", "cells_in_the_ending": 1, "outer_planes_before_relaxing": "O₂, BiV at 1.0 Å, O₂ at 1.9 Å, O₂ at 2.7 Å", "on_the_relaxed_bare_face": "each element's outermost atom lies at a depth of 0.0 Å for O, 0.9 Å for V and 1.0 Å for Bi", "hse06_gap_eV": 3.38, "r2scan_rvv10_gap_without_spin_orbit_coupling_eV": 2.7, "spin_orbit_coupling_included": true, "bare_ionisation_energy_eV": 8.11, "bare_electron_affinity_eV": 4.72}, "film": {"formula": "W5Si3", "space_group": "I4/mcm", "lattice_lengths_A": [9.595, 9.595, 4.925], "face": "(101)", "cells_in_the_ending": 1, "outer_planes_before_relaxing": "W, WSi at 0.5 Å, W₂Si at 0.8 Å, Si at 1.1 Å", "on_the_relaxed_bare_face": "each element's outermost atom lies at a depth of 0.0 Å for W and 0.2 Å for Si", "note": "The lattice lengths are the unstrained crystal's, and the bare levels the strained film's.", "bare_work_function_eV": 4.64}, "fit": "1 cell of W₅Si₃(101) on 2 of BiVO₄(010), with [11-1] along [10-1], in 52.7 Å² and 144 atoms; the film is strained by +4.5% and −2.5% in the plane and −0.4% along its normal", "values": {"electron_barrier_eV": 0.21, "hole_barrier_eV": 3.17, "work_of_separation_J_per_m2": 1.82, "shortest_distance_across_A": 1.99, "interface_dipole_eV": -0.29}, "standard_errors": {"work_of_separation_J_per_m2": 0.07, "electron_barrier_eV": 0.31, "hole_barrier_eV": 0.31, "interface_dipole_eV": 0.3, "shortest_distance_across_A": 0.14}, "definitions": {"electron_barrier_eV": "The substrate's conduction edge less the Fermi level.", "hole_barrier_eV": "The Fermi level less the substrate's valence edge.", "work_of_separation_J_per_m2": "The energy to part the interface into two relaxed slabs, with the film still strained.", "shortest_distance_across_A": "The shortest distance between an atom of the substrate and one of the film.", "interface_dipole_eV": "How far joining raises the film's levels against the substrate's, from where a common vacuum level puts them.", "standard_errors": "Rough allowances for tied endings, a field in a slab, charge in r²SCAN's bands or a semimetal's gap on the k-mesh. They aren't statistical, and leave out the method's own error."}, "search": ["the learned potential PET-MAD, with D3's dispersion, relaxed 48 placings of 3 pairs of endings, and has a work of separation of 1.93 J/m² for this one", "BiVO₄ ends, before relaxing and in one cell of its face, in O₂, BiV at 1.0 Å, O₂ at 1.9 Å, O₂ at 2.7 Å", "W₅Si₃ ends, before relaxing and in one cell of its face, in W, WSi at 0.5 Å, W₂Si at 0.8 Å, Si at 1.1 Å"], "other_endings": ["in the same DFT with W₅Si₃ ending in W, W at 0.7 Å, WSi at 1.2 Å, W₂Si at 1.5 Å, which ranks 0.04 J/m² behind: electron barrier 0.42 eV, hole barrier 2.96 eV, dipole −0.75 eV and work of separation 1.96 J/m², with a bare work function of 4.39 eV for W₅Si₃ and W–O nearest across (its joined cell's furthest atom, of Bi, moved 0.81 Å)", "in the same DFT with W₅Si₃ ending in WSi, W₂Si at 0.4 Å, Si at 0.7 Å, W at 1.1 Å, which ranks 0.05 J/m² behind: electron barrier 0.67 eV, hole barrier 2.71 eV, dipole −0.73 eV and work of separation 1.91 J/m², with a bare work function of 4.67 eV for W₅Si₃ and Si–O nearest across (its joined cell's furthest atom, of Bi, moved 1.65 Å; less sure, for a rearranged joined cell and the start of a reaction or of mixing)", "another pair of endings ties with the first, in this ranking or in the potential's alone, so its values could have come first"], "bonding": "shortest distance across 1.99 Å (W–O, the film's atom first); contacts within 1.17 times their covalent radii and 0.7 Å of both atoms' shortest: W–O 9.5 per nm² at 1.99–2.23 Å, W–V 1.9 per nm² at 2.64 Å, Si–V 1.9 per nm² at 3.04 Å, W–Bi 1.9 per nm² at 3.56 Å", "structure": {"cell_A": [[5.014, 5.257, 0.0], [-5.014, 5.257, 0.0], [0.0, 0.0, 50.4]], "symbols": "O O Bi V O O O O V Bi O O O O Bi V O O O O V Bi O O O O Bi V O O O O V Bi O O O O Bi V O O O O V Bi O O O O Bi V O O O O V Bi O O O O Bi V O O O O V Bi O O O O Bi V O O O O V Bi O O O O Bi V O O O O V Bi O O W Si W W Si W Si W W Si W W Si W Si W W Si W W Si W Si W W Si W W Si W Si W W Si W W Si W Si W W Si W W Si W Si W", "substrate_atoms": 96, "positions_from_the_learned_potential_A": [[-1.75, 5.45, 7.25], [1.74, 2.43, 7.25], [0.0, 3.94, 8.22], [-2.51, 6.57, 8.2], [-1.23, 7.46, 9.12], [-3.78, 5.67, 9.12], [1.2, 3.08, 9.97], [3.82, 4.8, 9.96], [2.51, 3.94, 10.8], [-0.0, 1.32, 10.91], [1.79, 5.05, 11.84], [-1.79, 8.1, 11.84], [0.74, 2.41, 13.19], [-0.74, 5.47, 13.19], [2.51, 3.94, 14.09], [-0.0, 1.31, 14.24], [-3.74, 5.69, 15.1], [-1.28, 7.45, 15.1], [3.74, 4.82, 15.91], [1.28, 3.07, 15.91], [-0.0, 3.94, 16.76], [-2.51, 6.57, 16.91], [-0.74, 8.1, 17.81], [0.74, 5.04, 17.81], [-1.77, 5.47, 19.16], [1.77, 2.41, 19.16], [-0.0, 3.94, 20.05], [-2.51, 6.57, 20.2], [-1.23, 7.45, 21.06], [-3.79, 5.69, 21.06], [1.23, 3.07, 21.87], [3.79, 4.82, 21.87], [2.51, 3.94, 22.72], [-0.0, 1.31, 22.88], [1.77, 5.04, 23.77], [-1.77, 8.1, 23.77], [0.66, 2.46, 25.27], [-0.79, 5.58, 25.3], [2.6, 4.0, 25.81], [-0.01, 1.25, 26.22], [-3.63, 5.74, 26.95], [-1.14, 7.56, 27.23], [3.94, 4.86, 27.67], [1.01, 3.23, 28.82], [-0.35, 4.08, 29.33], [-2.47, 6.56, 28.94], [-0.94, 8.36, 29.86], [0.19, 5.82, 29.77], [3.27, 5.45, 7.25], [1.74, 7.69, 7.25], [0.0, 9.2, 8.22], [2.51, 6.57, 8.2], [-1.23, 2.21, 9.12], [1.23, 5.67, 9.12], [1.2, 8.34, 9.97], [-1.2, 4.8, 9.96], [-2.51, 3.94, 10.8], [-0.0, 6.57, 10.91], [-3.22, 5.05, 11.84], [-1.79, 2.84, 11.84], [0.74, 7.67, 13.19], [4.28, 5.47, 13.19], [-2.51, 3.94, 14.09], [-0.0, 6.57, 14.24], [1.28, 5.69, 15.1], [-1.28, 2.19, 15.1], [-1.28, 4.82, 15.91], [1.28, 8.32, 15.91], [-0.0, 9.2, 16.76], [2.51, 6.57, 16.91], [-0.74, 2.84, 17.81], [-4.28, 5.04, 17.81], [3.24, 5.47, 19.16], [1.77, 7.67, 19.16], [-0.0, 9.2, 20.05], [2.51, 6.57, 20.2], [-1.23, 2.19, 21.06], [1.23, 5.69, 21.06], [1.23, 8.32, 21.87], [-1.23, 4.82, 21.87], [-2.51, 3.94, 22.72], [-0.0, 6.57, 22.88], [-3.24, 5.04, 23.77], [-1.77, 2.84, 23.77], [0.73, 7.7, 25.12], [4.22, 5.47, 25.09], [-2.32, 4.02, 26.05], [0.1, 6.67, 26.26], [1.4, 5.57, 26.89], [-1.2, 2.13, 27.18], [-1.35, 4.76, 28.0], [1.28, 8.0, 27.72], [-0.05, 8.97, 28.48], [2.48, 6.4, 28.69], [-1.68, 2.98, 30.08], [-3.96, 4.63, 29.5], [-2.54, 6.64, 43.15], [-1.92, 2.13, 42.92], [0.47, 7.97, 42.6], [0.03, 0.46, 42.82], [-0.22, 5.52, 42.92], [0.55, 3.13, 42.35], [3.1, 3.76, 42.57], [-2.44, 4.39, 41.9], [1.94, 5.68, 41.38], [-3.57, 6.44, 40.77], [-1.05, 6.95, 40.66], [-0.29, 9.8, 40.62], [-0.27, 4.56, 40.5], [-1.03, 2.1, 40.38], [1.41, 7.8, 40.15], [1.97, 3.37, 39.75], [-2.52, 4.59, 39.12], [3.07, 5.42, 38.76], [0.52, 5.87, 38.48], [-0.28, 8.72, 38.38], [-0.27, 3.45, 38.34], [0.52, 1.03, 38.26], [-1.94, 6.75, 38.01], [2.51, 7.54, 37.59], [1.97, 3.51, 36.96], [-3.61, 4.3, 36.54], [-1.06, 4.79, 36.31], [-0.26, 7.6, 36.19], [-0.28, 2.36, 36.2], [3.95, 5.19, 36.07], [1.4, 5.65, 35.8], [-3.03, 6.47, 35.44], [2.51, 7.69, 34.8], [3.07, 3.24, 34.41], [0.48, 3.72, 34.16], [-0.28, 6.52, 33.96], [-0.25, 1.28, 34.05], [0.51, 9.38, 33.94], [-1.94, 4.59, 33.71], [2.53, 5.39, 33.25], [-3.02, 6.64, 32.63], [1.39, 7.45, 32.28], [-1.05, 2.67, 32.09], [-0.43, 5.41, 31.61], [4.72, 5.54, 31.8], [-1.06, 8.38, 31.85], [1.41, 3.65, 31.72], [-3.0, 4.4, 31.23]], "relaxed_positions_A": [[-1.75, 5.45, 7.25], [1.74, 2.43, 7.25], [0.0, 3.94, 8.22], [-2.51, 6.57, 8.2], [-1.23, 7.46, 9.12], [-3.78, 5.67, 9.12], [1.2, 3.08, 9.97], [3.82, 4.8, 9.96], [2.51, 3.94, 10.8], [-0.0, 1.32, 10.91], [1.79, 5.05, 11.84], [-1.79, 8.1, 11.84], [0.74, 2.41, 13.19], [-0.74, 5.47, 13.19], [2.51, 3.94, 14.09], [0.0, 1.31, 14.24], [-3.74, 5.69, 15.1], [-1.28, 7.45, 15.1], [3.74, 4.82, 15.91], [1.28, 3.07, 15.91], [0.0, 3.94, 16.76], [-2.51, 6.57, 16.91], [-0.74, 8.1, 17.81], [0.74, 5.04, 17.81], [-1.77, 5.47, 19.16], [1.77, 2.41, 19.16], [0.0, 3.94, 20.05], [-2.51, 6.57, 20.2], [-1.23, 7.45, 21.06], [-3.79, 5.69, 21.06], [1.23, 3.07, 21.87], [3.79, 4.82, 21.87], [2.51, 3.94, 22.72], [0.0, 1.31, 22.88], [1.77, 5.04, 23.77], [-1.77, 8.1, 23.77], [0.64, 2.43, 25.22], [-0.78, 5.62, 25.29], [2.6, 4.03, 25.86], [-0.02, 1.25, 26.2], [-3.64, 5.73, 26.92], [-1.13, 7.59, 27.22], [3.91, 4.88, 27.63], [1.1, 3.3, 28.8], [-0.33, 4.07, 29.26], [-2.43, 6.57, 29.04], [-0.96, 8.4, 29.82], [0.2, 5.84, 29.69], [3.27, 5.45, 7.25], [1.74, 7.69, 7.25], [0.0, 9.2, 8.22], [2.51, 6.57, 8.2], [-1.23, 2.21, 9.12], [1.23, 5.67, 9.12], [1.2, 8.34, 9.97], [-1.2, 4.8, 9.96], [-2.51, 3.94, 10.8], [-0.0, 6.57, 10.91], [-3.22, 5.05, 11.84], [-1.79, 2.84, 11.84], [0.74, 7.67, 13.19], [4.28, 5.47, 13.19], [-2.51, 3.94, 14.09], [0.0, 6.57, 14.24], [1.28, 5.69, 15.1], [-1.28, 2.19, 15.1], [-1.28, 4.82, 15.91], [1.28, 8.32, 15.91], [0.0, 9.2, 16.76], [2.51, 6.57, 16.91], [-0.74, 2.84, 17.81], [-4.28, 5.04, 17.81], [3.24, 5.47, 19.16], [1.77, 7.67, 19.16], [0.0, 9.2, 20.05], [2.51, 6.57, 20.2], [-1.23, 2.19, 21.06], [1.23, 5.69, 21.06], [1.23, 8.32, 21.87], [-1.23, 4.82, 21.87], [-2.51, 3.94, 22.72], [0.0, 6.57, 22.88], [-3.24, 5.04, 23.77], [-1.77, 2.84, 23.77], [0.73, 7.73, 25.08], [4.18, 5.48, 25.07], [-2.3, 4.07, 26.08], [0.12, 6.72, 26.25], [1.41, 5.62, 26.88], [-1.14, 2.16, 27.22], [-1.36, 4.8, 27.97], [1.3, 8.01, 27.69], [-0.04, 8.99, 28.44], [2.47, 6.43, 28.71], [-1.66, 2.98, 30.01], [-3.96, 4.66, 29.46], [-2.48, 6.64, 43.13], [-1.86, 2.14, 42.89], [0.52, 7.97, 42.58], [0.09, 0.46, 42.79], [-0.16, 5.53, 42.89], [0.61, 3.13, 42.33], [3.16, 3.77, 42.55], [-2.38, 4.39, 41.88], [2.0, 5.68, 41.35], [-3.51, 6.44, 40.74], [-0.99, 6.95, 40.63], [-0.23, 9.8, 40.59], [-0.21, 4.57, 40.48], [-0.97, 2.1, 40.35], [1.47, 7.81, 40.12], [2.03, 3.38, 39.72], [-2.47, 4.6, 39.09], [3.12, 5.42, 38.74], [0.58, 5.88, 38.46], [-0.23, 8.72, 38.35], [-0.21, 3.46, 38.32], [0.57, 1.03, 38.23], [-1.88, 6.75, 37.99], [2.56, 7.55, 37.57], [2.02, 3.51, 36.94], [-3.56, 4.31, 36.52], [-1.02, 4.78, 36.28], [-0.19, 7.6, 36.14], [-0.22, 2.36, 36.17], [3.98, 5.21, 36.03], [1.46, 5.66, 35.78], [-2.97, 6.47, 35.47], [2.56, 7.71, 34.75], [3.15, 3.23, 34.39], [0.57, 3.71, 34.14], [-0.21, 6.5, 33.91], [-0.15, 1.27, 34.0], [0.66, 9.41, 33.91], [-1.84, 4.57, 33.66], [2.66, 5.35, 33.14], [-2.9, 6.6, 32.56], [1.43, 7.43, 32.25], [-1.0, 2.65, 32.07], [-0.37, 5.4, 31.54], [4.86, 5.57, 31.75], [-0.98, 8.43, 31.83], [1.45, 3.62, 31.68], [-2.98, 4.33, 31.2]], "largest_force_eV_per_A": 0.07}, "notes_on_the_results": {"warnings": ["The Fermi level has reached r²SCAN's own conduction band, whose carriers hold it back, so the barriers are less sure. The edges are read just behind the relaxed atoms.", "The comparison with measurements had no search of the whole zone, and took every spin–orbit shift from r²SCAN, so it doesn't test how the edges of BiVO₄ are found here."]}, "run_times": ["structure search with the learned potential PET-MAD and D3 (144 atoms): 608 s on 16 vCPUs (AMD EPYC).", "r²SCAN+rVV10 potentials and edges of a bulk crystal in our DFT code (24 atoms): 9 s on 16 vCPUs (AMD EPYC).", "HSE06 band edges of a bulk crystal in our DFT code (24 atoms): 12 s on 60 vCPUs (AMD EPYC).", "r²SCAN+rVV10 relaxation of a slab in our DFT code, 7 runs (48 to 144 atoms): 39 to 489 s each on 16 vCPUs (AMD EPYC, Intel Xeon).", "r²SCAN+rVV10 single point of a slab in our DFT code, 3 runs (144 atoms): 322 to 518 s each on 60 vCPUs (AMD EPYC, Intel Xeon).", "r²SCAN+rVV10 single point of a slab in our DFT code, 4 runs (48 to 96 atoms): 69 to 234 s each on 16 vCPUs (AMD EPYC, Intel Xeon).", "HSE06 band edges of BiVO₄, at listed points and over the zone, in our DFT code (24 atoms): 27 s on 16 vCPUs (AMD EPYC).", "HSE06 band edges of BiVO₄ over the zone, without and with spin–orbit coupling, each started from r²SCAN, in our DFT code (24 atoms): 334 s on 16 vCPUs (Intel Xeon)."]}